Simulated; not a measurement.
{"material": "R-3m SrSn₂As₂(0001) on Pnma BiF₃(100)", "family": "metals on semiconductors and insulators", "design": {"substrate": "BiF3", "film": "SrSn2As2", "fit": 1}, "method": "One abrupt interface between two stoichiometric slabs in vacuum, at 0 K, with the film strained to the substrate. Indices are on the axes of each space group's standard setting. Each crystal was relaxed beforehand in r²SCAN+rVV10 in VASP. The learned potential PET-MAD ranked its faces and endings, and with D3 chose the arrangement, and but for magnetic metals and some other magnets set the film's thinning and inner displacements and each slab's far face, which DFT holds as they are. r²SCAN+rVV10 in our DFT code (PAW, 480 eV, dipole correction) relaxed up to 6 Å on each side of the interface, and the same atoms of each slab alone, for up to three pairs of endings. The values are those of the pair with the highest work of separation less the cost of its two cuts, which is the potential's less what the bare slabs gain in DFT. Band edges are those of the unstrained bulk crystals in HSE06, plus any spin–orbit shift, lined up by the atoms' potentials in each slab's middle, and followed to the interface along any field there. The spin–orbit shifts of BiF₃ are HSE06's own, on that build. They're how far the whole zone's edges move, against the mean potential, when the coupling is turned on.", "check_against_measurements": {"summary": "The barriers were compared with published measurements on 249 pairs, whatever face was measured and with a pair's two barriers related by its measured gap, and were 0.45 eV off for electrons and 0.53 for holes (root mean square), with the largest misses on wide gaps. Their differences between two substrates under one metal beat predicting none, though for electrons only narrowly without the gaps of over 5 eV, but those between two metals on one substrate didn't: they were 0.44 eV off against 0.38, though 70% of those measured at 0.2 eV or more had the right sign. The works were compared with those of 62 pairs, mostly from liquid drops on ceramics or glass and then raised by 28% (the median by which the solid metals' calculated surface energies exceed their liquids' measured surface tensions), and were 0.76 J/m² too high on average, most of all on nitrides, SiC and diamond, and their differences were worse than predicting none (1.04 against 0.54 J/m²). The dipole is unchecked. Where two metals' barriers were calculated to differ by 0.65 eV or more, the measured difference was typically a third of that, so a ranking of metals is the calculation's, and may not hold in real contacts. The 25 electron barriers that were calculated at 0.6 eV or less, with 1.5 eV or more for holes, were 0.5 eV too low on average. About a fifth of the library was added after this comparison: most of its magnets, ordered alloys and semimetals, every crystal of over 24 atoms, and those with Pr, Nd or a noble gas. Eleven electron barriers with those metals, seven of them Cr's, were then 0.77 eV off, or 0.43 without Cr on BN, which was 2.2 eV too low. Three more were stopped unfinished.", "properties": {"electron barrier": {"bar": "missed, with an error in a change of substrate of 0.63 eV, against a bar of 0.40 and 1.31 for predicting no change", "least_change_taken_as_resolved": "0.65 eV"}, "hole barrier": {"bar": "missed, with an error in a change of substrate of 0.80 eV, against a bar of 0.40 and 1.71 for predicting no change", "least_change_taken_as_resolved": "0.8 eV"}}, "failed": {"a barrier's change between two metals on one substrate": "an error of 0.44 eV, against a bar of 0.40 and 0.38 for predicting no change", "work of separation": "an error in a change of 1.04 J/m², against a bar of 0.45 and 0.54 for predicting no change"}}, "known_limit": "Against measurements of liquid metals on crystals with a gap, this method's works of separation did worse than predicting no change. They are those of ideal, clean faces, and can be many times the measured ones, above all on diamond, SiC and nitrides.", "warnings": ["Nothing tests how far the two crystals would react in time, or whether this interface could be grown. Other faces, endings or oxygen contents can give very different values."], "caution": "Some of these results are doubtful; see the notes after them.", "substrate": {"formula": "BiF3", "space_group": "Pnma", "lattice_lengths_A": [6.781, 7.146, 4.369], "face": "(100)", "cells_in_the_ending": 1, "outer_planes_before_relaxing": "F, BiF₂ at 1.1 Å, BiF₂ at 2.5 Å (the cut goes through a plane of F₂, and leaves it partly filled, with F)", "on_the_relaxed_bare_face": "each element's outermost atom lies at a depth of 0.0 Å for F and 1.1 Å for Bi", "hse06_gap_eV": 5.42, "r2scan_rvv10_gap_without_spin_orbit_coupling_eV": 5.67, "spin_orbit_coupling_included": true, "bare_ionisation_energy_eV": 9.36, "bare_electron_affinity_eV": 3.95}, "film": {"formula": "SrSn2As2", "space_group": "R-3m", "lattice_lengths_A": [4.23, 4.23, 26.685], "face": "(0001)", "cells_in_the_ending": 1, "outer_planes_before_relaxing": "Sn, As at 1.4 Å", "on_the_relaxed_bare_face": "each element's outermost atom lies at a depth of 0.0 Å for Sn, 1.4 Å for As and 3.3 Å for Sr", "note": "The lattice lengths are the unstrained crystal's, and the bare levels the strained film's.", "bare_work_function_eV": 3.86}, "fit": "2 cells of SrSn₂As₂(0001) on 1 of BiF₃(100), with [1-210] along [001], in 31.2 Å² and 68 atoms; the film is strained by +3.3% and −2.5% in the plane and −0.1% along its normal", "values": {"electron_barrier_eV": 0.79, "hole_barrier_eV": 4.62, "work_of_separation_J_per_m2": 0.37, "shortest_distance_across_A": 2.94, "interface_dipole_eV": -0.87}, "standard_errors": {"work_of_separation_J_per_m2": 0.01, "electron_barrier_eV": 0.19, "hole_barrier_eV": 0.19, "interface_dipole_eV": 0.37, "shortest_distance_across_A": 0.02}, "definitions": {"electron_barrier_eV": "The substrate's conduction edge less the Fermi level.", "hole_barrier_eV": "The Fermi level less the substrate's valence edge.", "work_of_separation_J_per_m2": "The energy to part the interface into two relaxed slabs, with the film still strained.", "shortest_distance_across_A": "The shortest distance between an atom of the substrate and one of the film.", "interface_dipole_eV": "How far joining raises the film's levels against the substrate's, from where a common vacuum level puts them.", "standard_errors": "Rough allowances for tied endings, a field in a slab, charge in r²SCAN's bands or a semimetal's gap on the k-mesh. They aren't statistical, and leave out the method's own error."}, "search": ["the learned potential PET-MAD, with D3's dispersion, relaxed 32 placings of 2 pairs of endings, and has a work of separation of 0.48 J/m² for this one", "BiF₃ ends, before relaxing and in one cell of its face, in F, BiF₂ at 1.1 Å, BiF₂ at 2.5 Å (the cut goes through a plane of F₂, and leaves it partly filled, with F)", "SrSn₂As₂ ends, before relaxing and in one cell of its face, in Sn, As at 1.4 Å"], "other_endings": ["in the same DFT with BiF₃ ending in BiF₂, F₂ at 1.1 Å, BiF₂ at 2.1 Å, which ranks 0.03 J/m² behind: electron barrier 1.09 eV, hole barrier 4.33 eV, dipole −0.18 eV and work of separation 0.39 J/m², with a bare ionisation energy of 8.37 eV for BiF₃ and Sn–F nearest across (its joined cell's furthest atom, of Bi, moved 0.30 Å)", "another pair of endings ties with the first, in this ranking or in the potential's alone, so its values could have come first"], "bonding": "shortest distance across 2.94 Å (Sn–F, the film's atom first); contacts within 1.17 times their covalent radii and 0.7 Å of both atoms' shortest: Sn–Bi 3.2 per nm² at 3.21 Å", "structure": {"cell_A": [[4.369, 0.0, 0.0], [0.0, 7.146, 0.0], [0.0, 0.0, 51.2]], "symbols": "F Bi F F F F Bi F F Bi F F F F Bi F F Bi F F F F Bi F F Bi F F F F Bi F F Bi F F F F Bi F F Bi F F F F Bi F Sn As Sr As Sn Sn As Sr As Sn Sn As Sr As Sn Sn As Sr As Sn", "substrate_atoms": 48, "positions_from_the_learned_potential_A": [[2.31, 1.78, 6.62], [4.09, 1.78, 7.78], [0.43, 4.01, 7.87], [0.44, 6.7, 7.86], [2.66, 3.04, 9.06], [2.66, 0.52, 9.06], [1.62, 5.35, 9.17], [0.3, 1.78, 10.1], [4.08, 5.36, 10.24], [2.44, 1.78, 11.06], [1.73, 4.06, 11.24], [1.74, 6.66, 11.24], [3.94, 3.09, 12.45], [3.94, 0.49, 12.45], [0.3, 5.36, 12.67], [1.88, 1.79, 13.46], [2.48, 5.36, 13.66], [4.07, 1.79, 14.44], [0.43, 4.06, 14.67], [0.43, 6.66, 14.67], [2.61, 3.09, 15.84], [2.61, 0.49, 15.84], [1.89, 5.36, 16.06], [0.3, 1.79, 16.85], [4.07, 5.36, 17.05], [2.48, 1.79, 17.83], [1.76, 4.06, 18.06], [1.76, 6.66, 18.06], [3.94, 3.09, 19.23], [3.94, 0.49, 19.23], [0.3, 5.36, 19.46], [1.88, 1.79, 20.24], [2.48, 5.36, 20.44], [4.07, 1.79, 21.22], [0.44, 4.05, 21.46], [0.43, 6.67, 21.46], [2.64, 3.09, 22.67], [2.62, 0.51, 22.71], [1.92, 5.35, 22.8], [0.28, 1.8, 23.72], [4.09, 5.39, 23.74], [2.73, 1.78, 24.74], [1.72, 4.09, 24.83], [1.78, 6.6, 24.93], [3.92, 3.15, 26.14], [3.96, 0.49, 26.08], [0.21, 5.35, 26.07], [1.93, 5.08, 27.37], [1.84, 2.25, 44.58], [1.84, 4.65, 43.2], [4.02, 3.49, 41.28], [1.83, 2.34, 39.31], [4.02, 1.15, 37.95], [4.02, 3.55, 35.72], [1.83, 2.36, 34.37], [1.83, 4.76, 32.36], [4.01, 3.6, 30.38], [1.84, 2.44, 28.97], [4.02, 5.83, 44.58], [4.02, 1.08, 43.2], [1.83, 7.07, 41.28], [4.02, 5.91, 39.31], [1.83, 4.72, 37.95], [1.83, 7.12, 35.72], [4.02, 5.93, 34.37], [4.01, 1.23, 32.4], [1.83, 0.08, 30.55], [3.98, 6.09, 29.2]], "relaxed_positions_A": [[2.31, 1.78, 6.62], [4.09, 1.78, 7.78], [0.43, 4.01, 7.87], [0.44, 6.7, 7.86], [2.66, 3.04, 9.06], [2.66, 0.52, 9.06], [1.62, 5.35, 9.17], [0.3, 1.78, 10.1], [4.08, 5.36, 10.24], [2.44, 1.78, 11.06], [1.73, 4.06, 11.24], [1.74, 6.66, 11.24], [3.94, 3.09, 12.45], [3.94, 0.49, 12.45], [0.3, 5.36, 12.67], [1.88, 1.79, 13.46], [2.48, 5.36, 13.66], [4.07, 1.79, 14.44], [0.43, 4.06, 14.67], [0.43, 6.66, 14.67], [2.61, 3.09, 15.84], [2.61, 0.49, 15.84], [1.89, 5.36, 16.06], [0.3, 1.79, 16.85], [4.07, 5.36, 17.05], [2.48, 1.79, 17.83], [1.76, 4.06, 18.06], [1.76, 6.66, 18.06], [3.94, 3.09, 19.23], [3.94, 0.49, 19.23], [0.3, 5.36, 19.46], [1.88, 1.79, 20.24], [2.48, 5.36, 20.44], [4.07, 1.79, 21.22], [0.46, 4.05, 21.43], [0.44, 6.67, 21.42], [2.63, 3.09, 22.64], [2.62, 0.51, 22.67], [1.89, 5.35, 22.83], [0.31, 1.8, 23.68], [4.05, 5.38, 23.73], [2.73, 1.79, 24.7], [1.7, 4.07, 24.79], [1.73, 6.62, 24.88], [3.94, 3.12, 26.08], [3.94, 0.47, 26.03], [0.19, 5.35, 26.09], [2.01, 5.11, 27.26], [1.87, 2.23, 44.56], [1.87, 4.63, 43.18], [4.05, 3.47, 41.26], [1.87, 2.31, 39.29], [4.05, 1.12, 37.93], [4.05, 3.52, 35.69], [1.87, 2.33, 34.35], [1.87, 4.75, 32.35], [4.05, 3.58, 30.35], [1.87, 2.43, 28.91], [4.06, 5.8, 44.56], [4.06, 1.05, 43.18], [1.87, 7.04, 41.26], [4.05, 5.88, 39.29], [1.87, 4.69, 37.93], [1.87, 7.1, 35.69], [4.05, 5.91, 34.35], [4.06, 1.2, 32.41], [1.88, 0.07, 30.47], [4.02, 6.05, 29.18]], "largest_force_eV_per_A": 0.163}, "notes_on_the_results": {"warnings": ["BiF₃'s bare levels, and so the dipole, are those of its partly filled plane, and may be far from a real surface's. So may the line-up, where the crystals hardly bond.", "SrSn₂As₂ has few states at its Fermi level, which its faces, strain or doping can therefore move, and it's calculated without spin–orbit coupling. On this k-mesh its slab shows a gap of 0.23 eV, within which that level is unsure, and the standard errors allow half of it.", "The comparison with measurements had no search of the whole zone, and took every spin–orbit shift from r²SCAN, so it doesn't test how the edges of BiF₃ are found here."]}, "run_times": ["structure search with the learned potential PET-MAD and D3 (68 atoms): 197 s on 16 vCPUs (Intel Xeon).", "r²SCAN+rVV10 potentials and edges of a bulk crystal in our DFT code (16 atoms): 6 s on 16 vCPUs (AMD EPYC).", "HSE06 band edges of a bulk crystal in our DFT code (16 atoms): 12 s on 16 vCPUs (Intel Xeon).", "r²SCAN+rVV10 relaxation of a slab in our DFT code, 5 runs (20 to 68 atoms): 45 to 255 s each on 16 vCPUs (AMD EPYC).", "r²SCAN+rVV10 single point of a slab in our DFT code, 2 runs (68 atoms): 252 to 275 s each on 60 vCPUs (AMD EPYC).", "r²SCAN+rVV10 single point of a slab in our DFT code, 3 runs (20 to 48 atoms): 48 to 181 s each on 16 vCPUs (AMD EPYC).", "HSE06 band edges of BiF₃, at listed points and over the zone, in our DFT code (16 atoms): 13 s on 16 vCPUs (AMD EPYC).", "HSE06 band edges of BiF₃ over the zone, without and with spin–orbit coupling, each started from r²SCAN, in our DFT code (16 atoms): 72 s on 16 vCPUs (Intel Xeon)."]}